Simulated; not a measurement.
{"material": "F-43m InAs(111)A on P-3m1 GeSb₄Te₇(0001)", "family": "junctions of semiconductors and insulators", "design": {"substrate": "GeSb4Te7", "film": "InAs", "fit": 1}, "method": "Our DFT code. r²SCAN+rVV10 with PAW at 480 eV and a dipole correction, on two stoichiometric slabs that meet at one interface, in vacuum. A metal's slab is about 12 Å thick, and another's about 18 to 22 Å, or less in the densest crystals. The learned potential PET-MAD, with D3, thins the strained film, relaxes each slab's far face, and searches the placings of a few stored endings. It moves a magnetic metal, and some other magnets, only as a whole, and those thin as a usual metal does. For up to three pairs of endings, DFT then relaxes up to 6 Å on each side of the interface, with the rest of the film rigid, and the same atoms of each slab alone. The values are those of the pair with the highest work of separation less the cost of its two cuts, which is the potential's less what the bare slabs gain in DFT. Band edges are the unstrained bulk crystals' in HSE06, plus spin–orbit shifts from r²SCAN in VASP where an element is as heavy as Cu (in a magnet, only with Se, Br, Te or I). They are lined up by the atoms' potentials in each slab's middle, and followed to the interface along any field there. Where a metal's carriers enter r²SCAN's own bands, they are read just behind the relaxed atoms. The crystals were relaxed once beforehand in VASP's r²SCAN+rVV10, and PET-MAD ranked their faces.", "check_against_measurements": {"summary": "The valence offsets were compared with published measurements on 103 pairs, whatever face was measured, and the conduction offsets on 40, many of them derived from measured gaps. They were 0.91 and 0.93 eV off (root mean square). Half of the valence offsets were within 0.38 eV, but 19 missed by over 1 eV, and the worst by 3.9 eV. Sorted afterwards, those with a face that is said to be made neutral by a partly filled plane, or with a warning of a field, did no better than predicting no change, and those with a gap of over 6 eV were about 1.2 eV off. The work and the dipole are unchecked. About a fifth of the library was added after this comparison: most of its magnets, ordered alloys and semimetals, every crystal of over 24 atoms, and those with Pr, Nd or a noble gas.", "properties": {"valence offset": {"bar": "missed, with a mean error in a change of 0.92 eV, against a bar of 0.35 and 1.76 for predicting no change", "least_change_taken_as_resolved": "0.95 eV"}, "conduction offset": {"bar": "missed, with a mean error in a change of 0.70 eV, against a bar of 0.35 and 1.42 for predicting no change", "least_change_taken_as_resolved": "0.95 eV"}}}, "known_limit": "Our DFT code often warns that a k-mesh, which is shifted off Γ, lacks the crystal's symmetry. For 107 bulk crystals with that warning, the HSE06 gaps were within 0.1 eV of VASP's. Its effect on the slabs is untested.", "no_result": "The band edges of bulk GeSb₄Te₇ couldn't be calculated, so no DFT was run on the interface. The electrons did not reach self-consistency.", "run_times": ["structure search with the learned potential PET-MAD and D3 (104 atoms): 252 s on 16 vCPUs (AMD EPYC).", "r²SCAN+rVV10 potentials and edges of a bulk crystal in our DFT code, 2 runs (2 to 12 atoms): 4 to 17 s each on 16 vCPUs (AMD EPYC).", "HSE06 band edges of a bulk crystal in our DFT code, 2 runs (2 to 12 atoms): 6 to 36 s each on 16 vCPUs (AMD EPYC)."]}